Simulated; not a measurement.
{"formula": "Y5As2O10Br", "space_group": "C2/m", "property": "effective masses", "method": {"name": "r²SCAN without spin–orbit coupling or phonons, as the bare bands' conductivity masses, averaged over each edge's carriers at 300 K", "program": "The DFT code and BoltzTraP2 26.3.1", "known_error": "We have no test on bands as narrow as its holes', whose masses depend strongly on the functional, and whose real carriers often hop as small polarons, while in our tests the electrons' masses of 12 semiconductors were 8% off HSE06's."}, "notes": ["A carrier's mass is the harmonic mean over directions.", "The distance to the next band is the least at one k-point, among the states within 0.1 eV of the edge.", "Coordinates of k are in the reciprocal axes of the conventional cell.", "The remaining notes are on the crystal's structure and ground state.", "The gap in r²SCAN is typically 20 to 30% too narrow, by our tests."], "structure": {"cell": {"a": 11.992, "b": 5.542, "c": 8.761, "beta": 115.49}, "sites": [["Y", "2a", 0, 0, 0], ["Y", "4i", 0.257, 0, 0.8809], ["Y", "4i", 0.4999, 0, 0.2895], ["As", "4i", 0.2166, 0, 0.3919], ["O", "4i", 0.3668, 0, 0.4064], ["O", "8j", 0.1194, 0.2525, 0.9117], ["O", "8j", 0.1425, 0.238, 0.2409], ["Br", "2c", 0, 0, 0.5]], "relaxed_in": "r²SCAN", "starting_structure": "a guess, made by putting other elements into another crystal's structure, and relaxing or resizing it with learned potentials"}, "values": {"electron_mass_mₑ": 1.5, "electron_masses_by_direction_mₑ": {"at 4° from the normal to the ab plane": 0.94, "along b": 1.2, "at 4° from a": 5.5}, "electron_density_of_states_mass_mₑ": 1.7, "effective_density_of_conduction_states_at_300_K_per_cm3": 5.4e+19, "conduction_bottom_at": "zone-boundary point k = (1, 0, −0.5)", "distance_to_the_next_conduction_band_eV": 0.27, "hole_mass_mₑ": 5.4, "hole_masses_by_direction_mₑ": {"at 2° from a": 2.4, "at 2° from the normal to the ab plane": 13, "along b": 14}, "hole_density_of_states_mass_mₑ": 12, "effective_density_of_valence_states_at_300_K_per_cm3": 1e+21, "valence_top_at": "Γ", "distance_to_the_next_valence_band_eV": 0.58}, "ground_state": {"method": "r²SCAN", "program": "dft", "energy_above_hull_meV_per_atom": 3, "magnetic_order": "none"}, "run_times": {"this_property": ["r²SCAN single point with band energies, 5 runs (18 atoms, 45 k-points): from 7 s (bands at 57 k-points) to 29 s (bands at 320 k-points) on 16 vCPUs, summing to 94 s.", "r²SCAN single point with band energies (18 atoms, 45 k-points, bands at 1 k-point): 7 s on 4 vCPUs (Intel Xeon).", "BoltzTraP2, band interpolation and Boltzmann transport (18 atoms, 3 bands, 567 irreducible k-points): 4 s on 4 vCPUs (Intel Xeon).", "Together these used 26 vCPU-minutes."]}}